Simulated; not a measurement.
{"title": "Ordered monolayers of R–OH (R = dodecyl) on bare Cu(100)", "method": "Plane-wave PAW DFT in VASP 6.6.1, at 0 K with no vibrations. rev-vdW-DF2 relaxed the structures, and r²SCAN+rVV10, optB88-vdW and BEEF-vdW are single points on those. The three vdW-DFs use VASP's recommended PAW datasets at 500 eV, and r²SCAN+rVV10 harder ones at 600 eV. The single points have real-space projectors, a dipole correction and on a metal a finer mesh of k-points than the relaxations. Smearing is Gaussian, of 0.15 eV on a metal and otherwise 0.03, and energies are extrapolated to none. At each density, rigid molecules with extended chains were packed from random starts, the learned potential PET-MAD-S with D3 relaxed and varied the best of those, and DFT relaxed the lowest few. The free molecule is the lowest of up to four conformers, with its chain extended.", "known_errors": "This kind of calculation missed our marks against measured monolayers, each of which was compared at its measured density, or else at the one with the lowest energy per molecule. For 33 layers the change of work function was off by 0.5 to 0.6 eV (69 to 87%, by the functional), mostly too negative, which is about as poor as guessing one value. Only 8 of those were measured from a clean face, and there rev-vdW-DF2 was off by 0.4 eV (56%). The tilts of 22 were off by 23° (109%), mostly too large. The thicknesses of 13 were off by 18%, and the densities of 18 by 19%, both mostly too small. The energies are unchecked. A second, harder search of 55 random layers found a packing over 0.1 eV lower for 3 of them, by up to 0.3 eV (16%). It moved their changes of work function, which depend strongly on the packing, by about 0.14 eV (12%) on average, and by up to 1.6 eV. Finer k-points moved 16 layers' energies by at most 0.02 eV (0.3% on average). The layer is a perfect crystal with at most three molecules in its cell, on a flat face. So small a cell can space the heads unevenly, which overstates a layer's crowding. A real layer has disordered chains, domains and pinholes, and may rebuild the face, as thiolates do on Cu, Ag and Au by binding adatoms. The search started from the stated form of the head, with acidic protons free to move, so another form may be lower. No barrier to forming the layer, or to its falling apart, was calculated. The energies leave out the entropy that a gas loses on binding, and any solvent, so they don't by themselves say which density forms. ", "face": {"name": "bare Cu(100)", "made": "The slab was cut from the bulk crystal, with 4 atomic layers. The lowest 2 are held at the bulk's places. It keeps the lattice constants of r²SCAN+rVV10, and was relaxed again in each layer's own cell."}, "molecule": {"formula": "C₁₂H₂₆O", "smiles": "OCCCCCCCCCCCC", "R": "dodecyl"}, "equation": "R–OH → RO* + ½ H₂", "notation": "* marks what is on the face, and a negative energy is downhill from the clean face and the gas. A tilt is from the face's normal, and the thickness runs from the clean face's highest atom to each molecule's highest, both other than H, and is averaged over the cell's molecules. The change of work function is that of the vacuum level over the face, against that under the slab.", "layers": [{"molecules_per_nm²": 5.26, "area_per_molecule_Å²": 19.0, "molecules_in_the_cell": 2, "k_points": "6×9", "energy_of_the_equation_per_molecule_eV": {"rev-vdW-DF2": -1.36, "r²SCAN+rVV10": -1.6, "optB88-vdW": -1.85, "BEEF-vdW": -0.75}, "energy_per_area_in_rev-vdW-DF2_eV_per_nm²": -7.2, "change_of_work_function_eV": {"rev-vdW-DF2": -1.23, "r²SCAN+rVV10": -1.22, "optB88-vdW": -1.17, "BEEF-vdW": -1.06}, "work_function_of_the_clean_slab_eV": {"rev-vdW-DF2": 4.82, "r²SCAN+rVV10": 4.66, "optB88-vdW": 4.85, "BEEF-vdW": 4.74}, "tilt_of_each_tail_degrees": [28, 31], "thickness_Å": 14.6, "gauche_bonds_within_the_cell's_tails": 0, "each_molecule's_bonds_to_the_face_Å": ["O–Cu 2.05, O–Cu 2.12, O–Cu 2.16, O–Cu 2.36", "O–Cu 1.96, O–Cu 2.00"], "packings_relaxed_with_the_potential": 78, "DFT's_other_packings_above_it_eV_per_molecule": [0.03, 0.03]}, {"molecules_per_nm²": 4.51, "area_per_molecule_Å²": 22.2, "molecules_in_the_cell": 2, "k_points": "5×7", "energy_of_the_equation_per_molecule_eV": {"rev-vdW-DF2": -1.38, "r²SCAN+rVV10": -1.58, "optB88-vdW": -1.83, "BEEF-vdW": -0.96}, "energy_per_area_in_rev-vdW-DF2_eV_per_nm²": -6.2, "change_of_work_function_eV": {"rev-vdW-DF2": -1.15, "r²SCAN+rVV10": -1.14, "optB88-vdW": -1.1, "BEEF-vdW": -0.98}, "work_function_of_the_clean_slab_eV": {"rev-vdW-DF2": 4.81, "r²SCAN+rVV10": 4.65, "optB88-vdW": 4.85, "BEEF-vdW": 4.73}, "tilt_of_each_tail_degrees": [38, 35], "thickness_Å": 13.7, "gauche_bonds_within_the_cell's_tails": 0, "each_molecule's_bonds_to_the_face_Å": ["O–Cu 2.07, O–Cu 2.14, O–Cu 2.19, O–Cu 2.26", "O–Cu 1.97, O–Cu 2.00"], "packings_relaxed_with_the_potential": 80, "DFT's_other_packings_above_it_eV_per_molecule": [0.0, 0.03]}, {"molecules_per_nm²": 3.94, "area_per_molecule_Å²": 25.4, "molecules_in_the_cell": 1, "k_points": "8×9", "energy_of_the_equation_per_molecule_eV": {"rev-vdW-DF2": -1.33, "r²SCAN+rVV10": -1.55, "optB88-vdW": -1.78, "BEEF-vdW": -0.82}, "energy_per_area_in_rev-vdW-DF2_eV_per_nm²": -5.2, "change_of_work_function_eV": {"rev-vdW-DF2": -0.67, "r²SCAN+rVV10": -0.67, "optB88-vdW": -0.63, "BEEF-vdW": -0.5}, "work_function_of_the_clean_slab_eV": {"rev-vdW-DF2": 4.82, "r²SCAN+rVV10": 4.66, "optB88-vdW": 4.84, "BEEF-vdW": 4.73}, "tilt_of_each_tail_degrees": [48], "thickness_Å": 11.8, "gauche_bonds_within_the_cell's_tails": 0, "each_molecule's_bonds_to_the_face_Å": ["O–Cu 1.97, O–Cu 1.97"], "packings_relaxed_with_the_potential": 62, "DFT's_other_packings_above_it_eV_per_molecule": [0.01, 0.07]}], "between_the_densities": {"molecules_per_nm²_with_the_lowest_energy_per_molecule": {"rev-vdW-DF2": 4.51, "r²SCAN+rVV10": 5.26, "optB88-vdW": 5.26, "BEEF-vdW": 4.51}, "one_density_is_within_0.05_eV_of_the_lowest_in_every_method": true, "energy_of_each_added_molecule_eV": {"from 3.94 to 4.51 per nm²": {"rev-vdW-DF2": -1.7, "r²SCAN+rVV10": -1.8, "optB88-vdW": -2.2, "BEEF-vdW": -1.9}, "from 4.51 to 5.26 per nm²": {"rev-vdW-DF2": -1.2, "r²SCAN+rVV10": -1.7, "optB88-vdW": -1.9, "BEEF-vdW": 0.5}}, "note": "An added molecule's energy is a small difference between two layers, which magnifies their errors several times."}, "structure_of_one_layer": {"molecules_per_nm²": 4.51, "cell_Å": [[-7.552, 2.518, 0.0], [-2.518, -5.035, 0.0], [0.0, 0.0, 42.0]], "atoms_Å": ["Cu -6.29 -1.26 1.00 held", "Cu -5.04 0.00 2.78 held", "Cu -3.77 1.23 4.64", "Cu -5.06 -2.51 6.40", "Cu -6.29 1.26 1.00 held", "Cu -7.55 -2.52 2.78 held", "Cu -6.31 -1.26 4.63", "Cu -5.04 -0.03 6.43", "Cu -3.78 -1.26 1.00 held", "Cu -2.52 0.00 2.78 held", "Cu -3.76 -3.78 4.67", "Cu -2.56 -2.55 6.52", "Cu -3.78 1.26 1.00 held", "Cu -5.04 -2.52 2.78 held", "Cu -3.77 -1.25 4.64", "Cu -2.53 0.07 6.53", "Cu -1.26 -1.26 1.00 held", "Cu 0.00 0.00 2.78 held", "Cu -8.82 -1.24 4.66", "Cu -7.55 -0.03 6.44", "Cu -3.78 -3.78 1.00 held", "Cu -2.52 -2.52 2.78 held", "Cu -1.26 -1.26 4.64", "Cu 0.00 0.03 6.43", "Cu -8.81 -1.26 1.00 held", "Cu -7.55 0.00 2.78 held", "Cu -6.29 1.26 4.57", "Cu -7.51 -2.52 6.45", "O -6.40 1.32 7.63", "C -6.49 1.39 9.07", "C -5.97 2.73 9.59", "C -6.24 2.92 11.09", "C -5.70 4.24 11.64", "C -6.13 4.49 13.08", "C -5.60 5.80 13.67", "C -6.09 6.06 15.09", "C -5.56 7.35 15.71", "C -6.07 7.59 17.13", "C -5.54 8.88 17.77", "C -6.07 9.12 19.18", "C -5.54 10.41 19.81", "H -5.92 0.55 9.50", "H -7.56 1.26 9.34", "H -6.47 3.54 9.02", "H -4.89 2.81 9.37", "H -5.80 2.07 11.66", "H -7.33 2.87 11.27", "H -4.59 4.25 11.57", "H -6.05 5.07 11.00", "H -5.82 3.65 13.72", "H -7.24 4.50 13.13", "H -5.90 6.65 13.02", "H -4.49 5.79 13.65", "H -7.20 6.09 15.10", "H -5.81 5.20 15.74", "H -4.45 7.32 15.72", "H -5.83 8.21 15.07", "H -5.80 6.73 17.77", "H -7.18 7.62 17.12", "H -5.80 9.74 17.13", "H -4.43 8.84 17.79", "H -7.18 9.15 19.15", "H -5.81 8.26 19.82", "H -4.44 10.38 19.90", "H -5.95 10.57 20.82", "H -5.79 11.28 19.19", "O -2.28 -1.27 7.99", "C -3.07 -1.20 9.18", "C -2.75 0.09 9.94", "C -3.33 0.15 11.35", "C -2.89 1.42 12.08", "C -3.41 1.55 13.51", "C -2.90 2.82 14.20", "C -3.42 3.00 15.63", "C -2.91 4.28 16.29", "C -3.43 4.50 17.71", "C -2.91 5.77 18.36", "C -3.41 5.98 19.79", "C -2.85 7.25 20.44", "H -2.85 -2.08 9.81", "H -4.16 -1.24 8.93", "H -3.09 0.95 9.34", "H -1.65 0.18 9.99", "H -3.01 -0.74 11.93", "H -4.44 0.11 11.31", "H -1.78 1.46 12.09", "H -3.21 2.31 11.49", "H -3.09 0.66 14.10", "H -4.51 1.54 13.52", "H -3.19 3.70 13.60", "H -1.80 2.81 14.22", "H -4.53 3.01 15.62", "H -3.13 2.13 16.24", "H -1.80 4.26 16.31", "H -3.18 5.15 15.66", "H -3.17 3.62 18.33", "H -4.54 4.52 17.69", "H -3.18 6.65 17.74", "H -1.80 5.75 18.37", "H -4.51 6.02 19.78", "H -3.14 5.10 20.40", "H -1.75 7.20 20.51", "H -3.24 7.40 21.46", "H -3.10 8.14 19.85"]}, "run_times": ["rev-vdW-DF2 relaxation of a molecule in VASP, with the learned potential PET-MAD-S choosing the steps, 2 runs (39 atoms): 307 to 348 s each on 32 vCPUs (AMD EPYC).", "single points of a molecule in VASP, in rev-vdW-DF2, optB88-vdW, BEEF-vdW (39 atoms): 486 s on 32 vCPUs (AMD EPYC).", "single points of a molecule in VASP, in r²SCAN+rVV10 (39 atoms): 448 s on 32 vCPUs (AMD EPYC).", "rev-vdW-DF2 relaxation of a molecule in VASP, with the learned potential PET-MAD-S choosing the steps (2 atoms): 160 s on 8 vCPUs (AMD EPYC).", "single points of a molecule in VASP, in rev-vdW-DF2, optB88-vdW, BEEF-vdW (2 atoms): 206 s on 8 vCPUs (AMD EPYC).", "single points of a molecule in VASP, in r²SCAN+rVV10 (2 atoms): 183 s on 8 vCPUs (AMD EPYC).", "search over packings with the learned potential PET-MAD-S and D3, 2 runs (100 to 104 atoms): 558 to 612 s each on 32 vCPUs (AMD EPYC).", "rev-vdW-DF2 relaxation in VASP, with the learned potential PET-MAD-S choosing the steps, 9 runs (54 to 104 atoms): 973 to 6,856 s each on 32 vCPUs (AMD EPYC, Intel Xeon).", "rev-vdW-DF2 relaxation in VASP, with the learned potential PET-MAD-S choosing the steps, 7 runs (16 to 28 atoms): 561 to 1,304 s each on 16 vCPUs (AMD EPYC).", "single points in VASP, in rev-vdW-DF2, optB88-vdW, BEEF-vdW, 4 runs (54 to 104 atoms): 1,182 to 3,182 s each on 32 vCPUs (AMD EPYC).", "single points in VASP, in r²SCAN+rVV10, 6 runs (16 to 104 atoms): 1,083 to 3,017 s each on 32 vCPUs (AMD EPYC).", "single points in VASP, in rev-vdW-DF2, with spin, 3 runs (54 to 104 atoms): 737 to 868 s each on 32 vCPUs (AMD EPYC).", "single points in VASP, in rev-vdW-DF2, optB88-vdW, BEEF-vdW, 4 runs (16 to 28 atoms): 1,413 to 3,176 s each on 16 vCPUs (AMD EPYC, Intel Xeon).", "search over packings with the learned potential PET-MAD-S and D3 (54 atoms): 205 s on 16 vCPUs (AMD EPYC)."]}